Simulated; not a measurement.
{"material": "I-42d CuGaSe₂(110) on Pnma GdGaO₃(001)", "family": "junctions of semiconductors and insulators", "design": {"substrate": "GdGaO3", "film": "CuGaSe2", "fit": 1}, "method": "One abrupt interface between two stoichiometric slabs in vacuum, at 0 K, with the film strained to the substrate. Indices are on the axes of each space group's standard setting. Each crystal was relaxed beforehand in r²SCAN+rVV10 in VASP. The learned potential PET-MAD ranked its faces and endings, and with D3 chose the arrangement, and but for magnetic metals and some other magnets set the film's thinning and inner displacements and each slab's far face, which DFT holds as they are. r²SCAN+rVV10 in our DFT code (PAW, 480 eV, dipole correction) relaxed up to 6 Å on each side of the interface, and the same atoms of each slab alone, for up to three pairs of endings. The values are those of the pair with the highest work of separation less the cost of its two cuts, which is the potential's less what the bare slabs gain in DFT. Band edges are those of the unstrained bulk crystals in HSE06, plus any spin–orbit shift from r²SCAN in VASP, lined up by the atoms' potentials in each slab's middle, and followed to the interface along any field there.", "check_against_measurements": {"summary": "The valence offsets were compared with published measurements on 103 pairs, whatever face was measured, and the conduction offsets on 40, many of them derived from measured gaps. They were 0.91 and 0.93 eV off (root mean square). Half of the valence offsets were within 0.38 eV, but 19 missed by over 1 eV, and the worst by 3.9 eV. Sorted afterwards, those with a face that is said to be made neutral by a partly filled plane, or with a warning of a field, did no better than predicting no change, and those with a gap of over 6 eV were about 1.2 eV off. The work and the dipole are unchecked. About a fifth of the library was added after this comparison: most of its magnets, ordered alloys and semimetals, every crystal of over 24 atoms, and those with Pr, Nd or a noble gas.", "properties": {"valence offset": {"bar": "missed, with a mean error in a change of 0.92 eV, against a bar of 0.35 and 1.76 for predicting no change", "least_change_taken_as_resolved": "0.95 eV"}, "conduction offset": {"bar": "missed, with a mean error in a change of 0.70 eV, against a bar of 0.35 and 1.42 for predicting no change", "least_change_taken_as_resolved": "0.95 eV"}}}, "known_limit": "Where our DFT code holds a lanthanide's 4f shell in the core, it uses pslibrary's PAW files with an added f projector. That projector was set by agreement with VASP, so a repeat in VASP isn't wholly independent. Our DFT code often warns that a k-mesh, which is shifted off Γ, lacks the crystal's symmetry. For 107 bulk crystals with that warning, the HSE06 gaps were within 0.1 eV of VASP's. Its effect on the slabs is untested.", "warnings": ["The 4f electrons of Gd are held in the core, as for a trivalent atom, by pslibrary's PAW files with an added f projector that was set by agreement with VASP.", "Nothing tests how far the two crystals would react in time, or whether this interface could be grown. Other faces, endings or oxygen contents can give very different values."], "substrate": {"formula": "GdGaO3", "space_group": "Pnma", "lattice_lengths_A": [5.528, 7.578, 5.285], "face": "(001)", "cells_in_the_ending": 1, "outer_planes_before_relaxing": "O₂, O at 0.5 Å, Gd₂Ga₂ at 1.0 Å, O at 1.6 Å", "on_the_relaxed_bare_face": "each element's outermost atom lies at a depth of 0.0 Å for O, 0.8 Å for Gd and 0.9 Å for Ga", "hse06_gap_eV": 5.82, "r2scan_rvv10_gap_without_spin_orbit_coupling_eV": 4.77, "spin_orbit_coupling_included": true, "bare_ionisation_energy_eV": 7.56, "bare_electron_affinity_eV": 1.74}, "film": {"formula": "CuGaSe2", "space_group": "I-42d", "lattice_lengths_A": [5.594, 5.594, 11.04], "face": "(110)", "cells_in_the_ending": 1, "outer_planes_before_relaxing": "CuGaSe₂, CuGaSe₂ at 2.0 Å", "on_the_relaxed_bare_face": "each element's outermost atom lies at a depth of 0.0 Å for Se, 1.0 Å for Ga and 1.0 Å for Cu", "note": "The lattice lengths are the unstrained crystal's, and the bare levels the strained film's.", "hse06_gap_eV": 1.36, "r2scan_rvv10_gap_without_spin_orbit_coupling_eV": 0.59, "spin_orbit_coupling_included": true, "bare_ionisation_energy_eV": 5.59, "bare_electron_affinity_eV": 4.23}, "fit": "2 cells of CuGaSe₂(110) on 2 of GdGaO₃(001), with [1-10] along [010], in 83.8 Å² and 236 atoms; the film is strained by +0.1% and −4.2% in the plane and +1.2% along its normal", "values": {"valence_offset_eV": 2.8, "conduction_offset_eV": -1.66, "work_of_separation_J_per_m2": 1.23, "shortest_distance_across_A": 1.91, "interface_dipole_eV": 0.83, "alignment": "straddling (type I), with the lower conduction edge in CuGaSe₂ and the higher valence edge in CuGaSe₂"}, "standard_errors": {}, "definitions": {"valence_offset_eV": "The film's valence edge less the substrate's.", "conduction_offset_eV": "The film's conduction edge less the substrate's.", "work_of_separation_J_per_m2": "The energy to part the interface into two relaxed slabs, with the film still strained.", "shortest_distance_across_A": "The shortest distance between an atom of the substrate and one of the film.", "interface_dipole_eV": "How far joining raises the film's levels against the substrate's, from where a common vacuum level puts them."}, "search": ["the learned potential PET-MAD, with D3's dispersion, relaxed 32 placings, and has a work of separation of 1.25 J/m² for this one", "GdGaO₃ ends, before relaxing and in one cell of its face, in O₂, O at 0.5 Å, Gd₂Ga₂ at 1.0 Å, O at 1.6 Å", "CuGaSe₂ ends, before relaxing and in one cell of its face, in CuGaSe₂, CuGaSe₂ at 2.0 Å", "the potential has no spin, and was given Y in place of Gd"], "other_endings": [], "bonding": "shortest distance across 1.91 Å (Ga–O, the film's atom first); contacts within 1.17 times their covalent radii and 0.7 Å of both atoms' shortest: Ga–O 2.4 per nm² at 1.91 Å, Cu–O 2.4 per nm² at 2.05–2.06 Å, Se–Gd 4.8 per nm² at 2.96–3.05 Å", "structure": {"cell_A": [[0.0, 7.578, 0.0], [-11.057, 0.0, 0.0], [0.0, 0.0, 56.0]], "symbols": "O O O Gd Ga Ga Gd O O O O O O Gd Ga Ga Gd O O O O O O Gd Ga Ga Gd O O O O O O Gd Ga Ga Gd O O O O O O Gd Ga Ga Gd O O O O O O Gd Ga Ga Gd O O O O O O Gd Ga Ga Gd O O O O O O Gd Ga Ga Gd O O O O O O Gd Ga Ga Gd O O O O O O Gd Ga Ga Gd O O O O O O Gd Ga Ga Gd O O O O O O Gd Ga Ga Gd O O O O O O Gd Ga Ga Gd O O O O O O Gd Ga Ga Gd O O O Se Cu Ga Se Se Cu Ga Se Se Cu Ga Se Se Cu Ga Se Se Cu Ga Se Se Cu Ga Se Se Cu Ga Se Se Cu Ga Se Se Cu Ga Se Se Cu Ga Se Se Cu Ga Se Se Cu Ga Se Se Cu Ga Se Se Cu Ga Se Se Cu Ga Se Se Cu Ga Se Se Cu Ga Se Se Cu Ga Se Se Cu Ga Se Se Cu Ga Se Se Cu Ga Se Se Cu Ga Se Se Cu Ga Se Se Cu Ga Se", "substrate_atoms": 140, "positions_from_the_learned_potential_A": [[-3.7, 3.61, 7.14], [-3.7, 0.18, 7.15], [-5.41, 5.68, 7.56], [-2.6, 1.9, 7.92], [-5.36, 7.55, 8.05], [-5.36, 3.82, 8.05], [-3.1, 5.69, 7.95], [-0.31, 1.9, 8.23], [-1.63, 4.18, 9.0], [-1.62, 7.19, 9.0], [-4.45, 4.14, 9.71], [-4.45, 7.22, 9.7], [-2.99, 1.89, 10.06], [-0.37, 5.68, 10.48], [-2.75, 7.57, 10.6], [-2.75, 3.8, 10.6], [-5.18, 1.89, 10.71], [-2.55, 5.68, 11.17], [-1.12, 3.35, 11.66], [-1.12, 0.44, 11.66], [-3.87, 3.4, 12.2], [-3.87, 0.39, 12.2], [-5.36, 5.68, 12.72], [-2.42, 1.89, 13.16], [-5.53, 0.0, 13.24], [-5.53, 3.79, 13.24], [-3.11, 5.68, 13.33], [-0.17, 1.89, 13.77], [-1.66, 4.18, 14.29], [-1.66, 7.19, 14.29], [-4.42, 4.18, 14.84], [-4.42, 7.19, 14.84], [-2.93, 1.89, 15.36], [-0.35, 5.68, 15.8], [-2.76, 0.0, 15.89], [-2.76, 3.79, 15.89], [-5.18, 1.89, 15.97], [-2.6, 5.68, 16.41], [-1.11, 3.4, 16.93], [-1.11, 0.39, 16.93], [-3.87, 3.4, 17.48], [-3.87, 0.39, 17.48], [-5.36, 5.68, 18.0], [-2.42, 1.89, 18.44], [-5.53, 0.0, 18.53], [-5.53, 3.79, 18.53], [-3.11, 5.68, 18.62], [-0.17, 1.89, 19.06], [-1.68, 4.19, 19.52], [-1.68, 7.18, 19.51], [-4.38, 4.19, 20.14], [-4.37, 7.17, 20.13], [-2.97, 1.9, 20.68], [-0.36, 5.69, 20.98], [-2.74, 0.01, 21.16], [-2.75, 3.79, 21.18], [-5.19, 1.9, 21.25], [-2.56, 5.69, 21.72], [-0.99, 3.57, 21.96], [-0.96, 0.22, 21.95], [-3.71, 3.46, 23.02], [-3.75, 0.36, 22.94], [-5.2, 5.7, 23.32], [-2.49, 1.83, 24.14], [-5.58, 0.02, 23.55], [-5.6, 3.8, 23.6], [-2.94, 5.69, 23.88], [-0.26, 1.9, 23.84], [-1.47, 4.0, 24.89], [-1.63, 7.34, 24.7], [-9.22, 3.61, 7.14], [-9.23, 0.18, 7.15], [-10.94, 5.68, 7.56], [-8.13, 1.9, 7.92], [-10.89, 7.55, 8.05], [-10.89, 3.82, 8.05], [-8.63, 5.69, 7.95], [-5.84, 1.9, 8.23], [-7.15, 4.18, 9.0], [-7.15, 7.19, 9.0], [-9.98, 4.14, 9.71], [-9.98, 7.22, 9.7], [-8.52, 1.89, 10.06], [-5.9, 5.68, 10.48], [-8.28, 7.57, 10.6], [-8.28, 3.8, 10.6], [-10.71, 1.89, 10.71], [-8.08, 5.68, 11.17], [-6.65, 3.35, 11.66], [-6.65, 0.44, 11.66], [-9.4, 3.4, 12.2], [-9.4, 0.39, 12.2], [-10.89, 5.68, 12.72], [-7.94, 1.89, 13.16], [0.0, 0.0, 13.24], [0.0, 3.79, 13.24], [-8.64, 5.68, 13.33], [-5.69, 1.89, 13.77], [-7.19, 4.18, 14.29], [-7.19, 7.19, 14.29], [-9.95, 4.18, 14.84], [-9.95, 7.19, 14.84], [-8.46, 1.89, 15.36], [-5.88, 5.68, 15.8], [-8.29, 0.0, 15.89], [-8.29, 3.79, 15.89], [-10.71, 1.89, 15.97], [-8.13, 5.68, 16.41], [-6.63, 3.4, 16.93], [-6.63, 0.39, 16.93], [-9.4, 3.4, 17.48], [-9.4, 0.39, 17.48], [-10.89, 5.68, 18.0], [-7.94, 1.89, 18.44], [0.0, 0.0, 18.53], [0.0, 3.79, 18.53], [-8.64, 5.68, 18.62], [-5.69, 1.89, 19.06], [-7.22, 4.18, 19.5], [-7.22, 7.18, 19.5], [-9.92, 4.18, 20.15], [-9.92, 7.19, 20.15], [-8.47, 1.89, 20.69], [-5.89, 5.68, 20.97], [-8.27, 7.57, 21.17], [-8.26, 3.79, 21.16], [-10.7, 1.89, 21.24], [-8.11, 5.68, 21.7], [-6.46, 3.63, 21.91], [-6.49, 0.16, 21.92], [-9.26, 3.44, 22.93], [-9.22, 0.32, 23.02], [-10.74, 5.67, 23.26], [-8.07, 1.96, 24.17], [-0.05, 7.56, 23.62], [-0.04, 3.79, 23.56], [-8.45, 5.68, 23.88], [-5.91, 1.89, 23.69], [-7.16, 4.03, 24.7], [-6.99, 7.38, 24.9], [-7.13, 3.78, 48.46], [-2.74, 5.6, 47.81], [-2.66, 2.03, 47.87], [-1.68, 3.85, 48.86], [-10.1, 1.97, 46.4], [-0.72, 3.76, 46.68], [-5.86, 3.74, 46.44], [-10.05, 5.55, 46.41], [-1.74, 3.78, 44.48], [-3.19, 1.88, 44.44], [-3.17, 5.71, 44.44], [-7.24, 3.8, 44.43], [-10.03, 5.7, 42.45], [-5.96, 3.78, 42.44], [-0.4, 3.78, 42.44], [-10.03, 1.86, 42.43], [-7.26, 3.76, 40.45], [-3.19, 5.67, 40.44], [-3.16, 1.89, 40.44], [-1.73, 3.81, 40.43], [-10.03, 1.91, 38.45], [-0.43, 3.78, 38.43], [-5.92, 3.78, 38.44], [-10.03, 5.65, 38.42], [-1.74, 3.76, 36.44], [-3.19, 1.89, 36.43], [-3.16, 5.68, 36.43], [-7.26, 3.81, 36.42], [-10.03, 5.7, 34.44], [-5.96, 3.78, 34.43], [-0.4, 3.78, 34.43], [-10.03, 1.86, 34.42], [-7.26, 3.76, 32.44], [-3.19, 5.67, 32.43], [-3.16, 1.89, 32.43], [-1.73, 3.81, 32.42], [-10.04, 1.92, 30.46], [-0.45, 3.79, 30.41], [-5.93, 3.78, 30.41], [-10.04, 5.65, 30.43], [-1.77, 3.74, 28.45], [-3.27, 1.86, 28.39], [-3.15, 5.69, 28.46], [-7.26, 3.81, 28.41], [-9.93, 5.73, 26.4], [-0.43, 7.53, 26.37], [-0.43, 3.98, 26.48], [-10.04, 1.91, 26.46], [-1.6, 7.57, 48.46], [-8.27, 1.81, 47.81], [-8.18, 5.82, 47.87], [-7.21, 0.06, 48.86], [-4.57, 5.76, 46.4], [-6.25, 7.55, 46.68], [-0.33, 7.53, 46.44], [-4.52, 1.76, 46.41], [-7.27, 7.57, 44.48], [-8.71, 5.67, 44.44], [-8.7, 1.92, 44.44], [-1.71, 0.02, 44.43], [-4.5, 1.91, 42.45], [-0.43, 7.57, 42.44], [-5.92, 7.57, 42.44], [-4.5, 5.65, 42.43], [-1.74, 7.54, 40.45], [-8.72, 1.89, 40.44], [-8.69, 5.68, 40.44], [-7.26, 0.02, 40.43], [-4.5, 5.7, 38.45], [-5.96, 7.57, 38.43], [-0.4, 7.57, 38.44], [-4.5, 1.86, 38.42], [-7.26, 7.54, 36.44], [-8.72, 5.67, 36.43], [-8.69, 1.89, 36.43], [-1.73, 0.02, 36.42], [-4.5, 1.91, 34.44], [-0.43, 7.57, 34.43], [-5.92, 7.57, 34.43], [-4.5, 5.65, 34.42], [-1.74, 7.54, 32.44], [-8.72, 1.89, 32.43], [-8.69, 5.68, 32.43], [-7.26, 0.02, 32.42], [-4.51, 5.71, 30.45], [-5.97, 0.01, 30.42], [-0.4, 7.57, 30.41], [-4.5, 1.87, 30.42], [-7.3, 7.55, 28.46], [-8.75, 5.66, 28.45], [-8.7, 1.92, 28.46], [-1.74, 0.03, 28.4], [-4.45, 1.87, 26.36], [-5.98, 3.72, 26.35], [-5.95, 7.57, 26.48], [-4.49, 5.63, 26.46]], "relaxed_positions_A": [[-3.7, 3.61, 7.14], [-3.7, 0.18, 7.15], [-5.41, 5.68, 7.56], [-2.6, 1.9, 7.92], [-5.36, 7.55, 8.05], [-5.36, 3.82, 8.05], [-3.1, 5.69, 7.95], [-0.31, 1.9, 8.23], [-1.63, 4.18, 9.0], [-1.62, 7.19, 9.0], [-4.45, 4.14, 9.71], [-4.45, 7.22, 9.7], [-2.99, 1.89, 10.06], [-0.37, 5.68, 10.48], [-2.75, 7.57, 10.6], [-2.75, 3.8, 10.6], [-5.18, 1.89, 10.71], [-2.55, 5.68, 11.17], [-1.12, 3.35, 11.66], [-1.12, 0.44, 11.66], [-3.87, 3.4, 12.2], [-3.87, 0.39, 12.2], [-5.36, 5.68, 12.72], [-2.42, 1.89, 13.16], [-5.53, 0.0, 13.24], [-5.53, 3.79, 13.24], [-3.11, 5.68, 13.33], [-0.17, 1.89, 13.77], [-1.66, 4.18, 14.29], [-1.66, 7.19, 14.29], [-4.42, 4.18, 14.84], [-4.42, 7.19, 14.84], [-2.93, 1.89, 15.36], [-0.35, 5.68, 15.8], [-2.76, 0.0, 15.89], [-2.76, 3.79, 15.89], [-5.18, 1.89, 15.97], [-2.6, 5.68, 16.41], [-1.11, 3.4, 16.93], [-1.11, 0.39, 16.93], [-3.87, 3.4, 17.48], [-3.87, 0.39, 17.48], [-5.36, 5.68, 18.0], [-2.42, 1.89, 18.44], [-5.53, 0.0, 18.53], [-5.53, 3.79, 18.53], [-3.11, 5.68, 18.62], [-0.17, 1.89, 19.06], [-1.67, 4.18, 19.54], [-1.67, 7.19, 19.53], [-4.38, 4.16, 20.12], [-4.38, 7.21, 20.12], [-2.95, 1.9, 20.71], [-0.36, 5.69, 21.01], [-2.74, 0.01, 21.17], [-2.76, 3.79, 21.18], [-5.19, 1.9, 21.29], [-2.61, 5.69, 21.68], [-1.03, 3.57, 22.04], [-1.0, 0.22, 22.02], [-3.75, 3.46, 22.98], [-3.77, 0.34, 22.93], [-5.23, 5.7, 23.37], [-2.48, 1.84, 24.12], [-5.59, 0.01, 23.6], [-5.61, 3.8, 23.65], [-2.92, 5.69, 23.89], [-0.21, 1.9, 23.87], [-1.48, 3.99, 24.93], [-1.63, 7.35, 24.75], [-9.22, 3.61, 7.14], [-9.23, 0.18, 7.15], [-10.94, 5.68, 7.56], [-8.13, 1.9, 7.92], [-10.89, 7.55, 8.05], [-10.89, 3.82, 8.05], [-8.63, 5.69, 7.95], [-5.84, 1.9, 8.23], [-7.15, 4.18, 9.0], [-7.15, 7.19, 9.0], [-9.98, 4.14, 9.71], [-9.98, 7.22, 9.7], [-8.52, 1.89, 10.06], [-5.9, 5.68, 10.48], [-8.28, 7.57, 10.6], [-8.28, 3.8, 10.6], [-10.71, 1.89, 10.71], [-8.08, 5.68, 11.17], [-6.65, 3.35, 11.66], [-6.65, 0.44, 11.66], [-9.4, 3.4, 12.2], [-9.4, 0.39, 12.2], [-10.89, 5.68, 12.72], [-7.94, 1.89, 13.16], [0.0, 0.0, 13.24], [0.0, 3.79, 13.24], [-8.64, 5.68, 13.33], [-5.69, 1.89, 13.77], [-7.19, 4.18, 14.29], [-7.19, 7.19, 14.29], [-9.95, 4.18, 14.84], [-9.95, 7.19, 14.84], [-8.46, 1.89, 15.36], [-5.88, 5.68, 15.8], [-8.29, 0.0, 15.89], [-8.29, 3.79, 15.89], [-10.71, 1.89, 15.97], [-8.13, 5.68, 16.41], [-6.63, 3.4, 16.93], [-6.63, 0.39, 16.93], [-9.4, 3.4, 17.48], [-9.4, 0.39, 17.48], [-10.89, 5.68, 18.0], [-7.94, 1.89, 18.44], [0.0, 0.0, 18.53], [0.0, 3.79, 18.53], [-8.64, 5.68, 18.62], [-5.69, 1.89, 19.06], [-7.2, 4.17, 19.51], [-7.2, 7.19, 19.52], [-9.92, 4.15, 20.13], [-9.92, 7.22, 20.14], [-8.45, 1.89, 20.72], [-5.88, 5.68, 21.0], [-8.28, 7.58, 21.18], [-8.26, 3.79, 21.17], [-10.7, 1.89, 21.28], [-8.15, 5.68, 21.66], [-6.5, 3.64, 21.97], [-6.53, 0.15, 21.99], [-9.28, 3.46, 22.93], [-9.26, 0.32, 22.98], [-10.76, 5.67, 23.31], [-8.08, 1.95, 24.19], [-0.06, 7.56, 23.66], [-0.04, 3.79, 23.61], [-8.42, 5.69, 23.89], [-5.87, 1.89, 23.74], [-7.16, 4.01, 24.76], [-7.01, 7.39, 24.94], [-7.13, 3.78, 48.51], [-2.75, 5.6, 47.86], [-2.66, 2.03, 47.92], [-1.68, 3.84, 48.9], [-10.1, 1.96, 46.44], [-0.72, 3.76, 46.72], [-5.86, 3.73, 46.48], [-10.06, 5.54, 46.46], [-1.75, 3.77, 44.52], [-3.19, 1.87, 44.49], [-3.17, 5.7, 44.48], [-7.24, 3.8, 44.47], [-10.03, 5.7, 42.5], [-5.96, 3.78, 42.48], [-0.4, 3.78, 42.49], [-10.03, 1.85, 42.47], [-7.27, 3.75, 40.49], [-3.2, 5.67, 40.48], [-3.16, 1.88, 40.48], [-1.73, 3.8, 40.47], [-10.03, 1.91, 38.49], [-0.43, 3.78, 38.48], [-5.93, 3.78, 38.48], [-10.03, 5.64, 38.47], [-1.74, 3.75, 36.49], [-3.2, 1.88, 36.48], [-3.16, 5.67, 36.48], [-7.26, 3.8, 36.47], [-10.03, 5.7, 34.49], [-5.96, 3.78, 34.47], [-0.4, 3.78, 34.48], [-10.03, 1.85, 34.46], [-7.27, 3.75, 32.48], [-3.2, 5.67, 32.47], [-3.16, 1.88, 32.47], [-1.73, 3.8, 32.46], [-10.05, 1.91, 30.51], [-0.44, 3.78, 30.47], [-5.93, 3.77, 30.46], [-10.03, 5.64, 30.46], [-1.78, 3.72, 28.5], [-3.24, 1.83, 28.44], [-3.16, 5.68, 28.51], [-7.24, 3.79, 28.43], [-9.92, 5.71, 26.44], [-0.41, 7.51, 26.4], [-0.45, 3.97, 26.54], [-10.05, 1.92, 26.51], [-1.6, 7.56, 48.51], [-8.28, 1.81, 47.86], [-8.19, 5.81, 47.92], [-7.21, 0.05, 48.9], [-4.57, 5.75, 46.44], [-6.25, 7.55, 46.72], [-0.33, 7.52, 46.48], [-4.53, 1.75, 46.46], [-7.28, 7.56, 44.52], [-8.72, 5.66, 44.49], [-8.7, 1.91, 44.48], [-1.71, 0.01, 44.47], [-4.5, 1.91, 42.5], [-0.43, 7.56, 42.48], [-5.93, 7.57, 42.49], [-4.5, 5.64, 42.47], [-1.74, 7.54, 40.49], [-8.72, 1.88, 40.48], [-8.69, 5.67, 40.48], [-7.26, 0.01, 40.47], [-4.5, 5.7, 38.49], [-5.96, 7.56, 38.48], [-0.4, 7.57, 38.48], [-4.5, 1.85, 38.47], [-7.27, 7.54, 36.49], [-8.72, 5.67, 36.48], [-8.69, 1.88, 36.48], [-1.73, 0.01, 36.47], [-4.5, 1.91, 34.49], [-0.43, 7.56, 34.47], [-5.93, 7.57, 34.48], [-4.5, 5.64, 34.46], [-1.74, 7.54, 32.48], [-8.72, 1.88, 32.47], [-8.69, 5.67, 32.47], [-7.26, 0.01, 32.46], [-4.51, 5.71, 30.5], [-5.95, 0.0, 30.47], [-0.4, 7.56, 30.46], [-4.49, 1.86, 30.46], [-7.3, 7.53, 28.52], [-8.73, 5.64, 28.48], [-8.71, 1.9, 28.51], [-1.72, 0.01, 28.44], [-4.44, 1.85, 26.42], [-5.95, 3.71, 26.38], [-5.97, 7.57, 26.54], [-4.5, 5.63, 26.49]], "largest_force_eV_per_A": 0.011}, "run_times": ["structure search with the learned potential PET-MAD and D3 (236 atoms): 556 s on 16 vCPUs (AMD EPYC).", "r²SCAN+rVV10 potentials and edges of a bulk crystal in our DFT code (20 atoms): 6 s on 16 vCPUs (AMD EPYC).", "HSE06 band edges of a bulk crystal in our DFT code (20 atoms): 21 s on 60 vCPUs (AMD EPYC).", "r²SCAN+rVV10 potentials and edges of a bulk crystal in our DFT code (8 atoms): 7 s on 16 vCPUs (AMD EPYC).", "HSE06 band edges of a bulk crystal in our DFT code (8 atoms): 14 s on 16 vCPUs (AMD EPYC).", "r²SCAN+rVV10 relaxation of a slab in our DFT code, 3 runs (140 to 236 atoms): 274 to 6,893 s each on 16 vCPUs (AMD EPYC, Intel Xeon).", "r²SCAN+rVV10 single point of a slab in our DFT code (236 atoms): 2,252 s on 60 vCPUs (Intel Xeon).", "r²SCAN+rVV10 single point of a slab in our DFT code (140 atoms): 207 s on 16 vCPUs (AMD EPYC).", "r²SCAN+rVV10 relaxation of a slab in our DFT code (96 atoms): 254 s on 16 vCPUs (Intel Xeon).", "r²SCAN+rVV10 single point of a slab in our DFT code (96 atoms): 107 s on 16 vCPUs (AMD EPYC)."]}